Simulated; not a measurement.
{"what": "One Ar atom of 50 eV hits a rearranged form of bare β-Si₃N₄(0001), at 55° from the normal, as an ion from a plasma would", "aimed_at": "point 1 of an evenly scattered sequence, travelling at 198° from the x axis", "series": "Other records change one of the energy, the projectile, the angle, the aim and the surface.", "method": "Born–Oppenheimer dynamics on r²SCAN forces from plane-wave PAW DFT in VASP, at a cutoff of 400 eV, with the PAW files Si_GW, N_GW_new, H_GW and Ar_GW, the Γ point, Gaussian smearing of 0.08 eV and no dipole correction. Our script moved the atoms by velocity Verlet, with a varying time step. The slab was relaxed in r²SCAN, to forces of 0.02 eV/Å, and starts at rest, with no thermal or zero-point motion. The Ar arrives as a neutral atom with 50 eV far from the surface, and stands for an ion that has been neutralised on its way in. The atoms at the slab's back are on weak springs, with friction and a mass of at least 16 daltons, so that they take up the shock as a deep solid would. Atoms over 4.9 Å to the side of the first contact have a weaker friction, which takes up what would have spread sideways, unless the projectile has touched them or they're off their sites. Spin-polarised states are tried as atoms come loose. They're also tried every 70 steps while a bond is broken. If a trial's state is lower, and the atom or group that gains the moment is loose, that gets the difference back as motion, having been pulled back by too high a state. Otherwise the difference is lost. Whatever comes clear of the slab is taken out of the cell, and its energy is corrected for the rest of its way by calculating it and the slab apart. The run ends 60 fs after the last atom had 1 eV or was on its way out, or at a limit of time or steps. It goes on for up to 510 fs after the hardest collision while a halogen, or a projectile heavier than He, is driven in and most of the energy is potential, since it may then rebound. This one first stopped at 237 fs, and was continued in case a displaced atom had been slow only at its turning point. If a bond has changed, an atom other than H is over 2 Å from its place, or the slab has gained or lost an atom, it's then relaxed with its back held, which is a sudden quench.", "surface": "The slab was cut from the bulk crystal, with five atomic planes. Its lowest layers are held at the bulk's places, and their cut bonds are capped with H. Its top was annealed with the learned potential PET-MAD-S 1.6, and r²SCAN+rVV10 then chose among several forms. This is the cleaved face, whose threefold Si and twofold N atoms have states in the gap. The crystal's own narrow channels run straight through the slab, to its held back. All that, and any count in its name, describes the surface as it was first made. A further search with nothing added, on learned potentials and then in DFT, found a rearranged form, which is the start here. Its energy against the first, in eV a cell, is -1.51 in r²SCAN+rVV10, -1.93 in RPBE and -1.71 in rev-vdW-DF2. Back bonds broken: 3 Si–N. New ones: 9 Si–N. Pairs of tetrahedra that share an edge, which may be unusually reactive: 9, against 0 at first. A real surface needn't have this form. The cell is Si₄₅N₆₀H₁₈, over 150 Å², and 7.5 Å thick. Here only 60 atoms count as its back, and the rest are free.", "known_errors": "This is one trajectory, and no yield or mean. The first collision changes smoothly with the aim and the energy, but what leaves and what damage stays can change wholly with a shift of a few tenths of an Å, as a real surface's vibrations would bring. The surface is undamaged, where one under a plasma is soon disordered. The electrons stay in their ground state, so an ion's neutralisation energy and any heating of the electrons are left out. Along the part of its path that lies no more than 1 Å outside the slab, Lindhard and Scharff's formula puts the projectile's loss to them at 2.3 eV (5% of its energy), which is only a rough guide for so slow an atom, and ignores the slab's gap, which should lessen it. The usual cells' sizes and frictions were tested with the learned potential NEP89 and a ZBL repulsion, on 780 impacts of Ar at 25 to 75 eV on 13 surfaces, against cells of about 800 to 1,500 atoms, which for the amorphous ones were wider but no deeper. The projectile's fate was the same in 97%, and the energy that it kept differed by a mean 0.4% of the impact's. Where either cell lost an atom off its top, both lost as many in about 70%. The counts of broken bonds differed by 28% of their mean. This sort of impact hasn't been checked against measurements.", "depths": "Depths count down from the host's top, which is the highest atom of its own elements in the slab at rest, outside any loose molecule, and are negative above that. Bonds are judged by distance.", "first_atoms_near_the_line_of_flight_in_r²SCAN": [{"atom": "N", "depth_Å": 0.53, "off_the_line_by_Å": 0.82, "bonded_to": "3 Si", "its_shortest_bond_Å": 1.7, "Bader_charge_e": -2.26}, {"atom": "Si", "depth_Å": 1.93, "off_the_line_by_Å": 1.53, "bonded_to": "4 N", "its_shortest_bond_Å": 1.72, "Bader_charge_e": 3.02}, {"atom": "N", "depth_Å": 1.99, "off_the_line_by_Å": 1.6, "bonded_to": "3 Si", "its_shortest_bond_Å": 1.71, "Bader_charge_e": -2.26}, {"atom": "Si", "depth_Å": 0.9, "off_the_line_by_Å": 0.91, "bonded_to": "4 N", "its_shortest_bond_Å": 1.75, "Bader_charge_e": 2.97}], "outcome_in_r²SCAN": "The Ar is reflected, and keeps 4.29 eV (8.6% of its energy). Nothing else leaves within 554 fs. Once relaxed, atoms of the slab that have moved by over 1 Å: 6 Si and 3 N (the deepest began 1.9 Å beneath the host's top). The furthest move is 2.30 Å. Bonds between its remaining atoms that are broken: 8 Si–N. New ones: 4 Si–N and 1 N–N (1.55 to 1.90 Å).", "the_trajectory_in_r²SCAN": {"fs": 554, "steps": 257, "the_projectile's_greatest_depth_Å": 0.5, "its_closest_approaches_Å": {"N": 1.55, "Si": 1.54}, "what_came_clear": [{"what": "Ar", "through": "the top", "clear_after_fs": 115, "kinetic_energy_far_away_eV": 4.29, "degrees_from_the_normal": 15, "turned_by_degrees": 114, "cost_of_the_rest_of_its_way_when_taken_out_eV": 0.02}], "greatest_kinetic_energy_of_one_of_the_slab's_atoms_eV": {"Si": {"in_the_trajectory": 9.82, "from_a_head-on_collision_of_two_free_atoms": 48.48}, "N": {"in_the_trajectory": 7.62, "from_a_head-on_collision_of_two_free_atoms": 38.44}}, "where_the_energy_is_at_the_end_eV": {"the_motion_of_all_that_left": 4.29, "the_motion_of_all_that_stayed": 5.11, "potential_energy": 9.56, "taken_up_by_friction": 31.44, "lost_by_the_total's_error": -0.4}, "some_steps": {"columns": ["fs", "the projectile's depth, Å", "its kinetic energy, eV", "its nearest atom, Å", "the slab's kinetic energy, eV", "the potential energy, eV"], "rows": [[0.8, -2.77, 50.03, "Si 3.85", 0.0, -0.03], [5.0, -2.4, 50.04, "N 3.59", 0.0, -0.04], [9.2, -2.02, 50.03, "N 3.31", 0.0, -0.02], [13.4, -1.65, 49.99, "N 3.14", 0.0, 0.01], [17.6, -1.28, 49.91, "N 3.09", 0.0, 0.08], [21.7, -0.91, 49.62, "N 2.73", 0.0, 0.36], [25.9, -0.54, 48.49, "N 2.45", 0.03, 1.46], [30.2, -0.19, 43.76, "N 1.90", 0.31, 5.89], [42.1, 0.46, 11.4, "Si 1.60", 12.91, 25.69], [43.4, 0.49, 8.47, "Si 1.55", 14.92, 26.63], [56.7, 0.26, 3.35, "Si 2.25", 23.9, 22.61], [87.2, -1.01, 4.29, "N 3.06", 14.84, 27.87], [115.5, -2.25, 4.31, "N 3.80", 13.61, 26.32], [156.8, null, null, null, 10.53, 26.13], [532.0, null, null, null, 5.54, 10.08]]}}, "the_hardest_collision": {"about": "The step with the greatest force on the projectile, before anything had left. Its potential energy counts from the slab at rest and the projectile far away, and is a single point in each method on r²SCAN's structures.", "fs": 43.4, "depth_Å": 0.49, "nearest_atom": "Si", "distance_Å": 1.55, "r²SCAN_force_eV_per_Å": 40.5, "the_projectile's_kinetic_energy_eV": 8.47, "potential_energy_eV": {"r²SCAN": 26.63, "r²SCAN+rVV10": 26.43, "PBEsol": 25.18, "RPBE": 27.02}, "the_methods'_spread": "1.84 eV, which is 4% of the impact's energy"}, "afterwards": {"about": "The slab was relaxed in r²SCAN to forces of 0.06 eV/Å, which can leave a few tenths of an eV of strain. The lasting energy is that of this slab, and of each atom or group that was taken out, relaxed and at rest, over the untouched slab's and the free projectile's. The other methods' are single points on r²SCAN's structures. Each atom's places are those of its periodic image that began nearest the first contact, which needn't be the one that was pushed.", "lasting_energy_eV (negative is downhill)": {"r²SCAN": 5.68, "r²SCAN+rVV10": 5.75, "PBEsol": 5.73, "RPBE": 5.0}, "methods_on_its_sign": "they agree", "starting_places_with_no_like_atom_within_1_Å": "6 Si and 3 N", "the_furthest_moves_of_over_1_Å": ["Si from -3.79 -3.69 -0.66 to -2.87 -4.01 1.41", "N from 0.05 1.78 -0.78 to -1.28 1.23 -0.57", "N from -2.62 -4.60 0.00 to -1.47 -4.45 0.82", "Si from -1.06 3.11 -0.61 to -2.22 2.57 -0.62", "Si from -0.09 5.04 -1.94 to 0.69 5.94 -1.74", "Si from -6.71 -3.36 -1.86 to -7.87 -3.31 -1.94", "N from -3.71 -2.00 -0.53 to -4.34 -2.72 -1.06", "Si from -2.77 6.19 -1.93 to -2.25 5.25 -1.97", "Si from 1.53 -4.68 -0.90 to 2.44 -4.19 -0.99"]}, "starting_structure": {"about": "36 atoms at and beneath the first contact, relaxed in r²SCAN. All places are in Cartesian Å, with x and y from the aim, and z from the host's top. The line of flight crosses x = y = 0 at z = 1.99.", "cell": [[-6.579, 11.395, 0.0], [-13.158, 0.0, 0.0], [0.0, 0.0, 21.5]], "r²SCAN_gap_on_these_k-points_eV": 3.24, "atoms": ["N -2.62 2.99 0.00", "N -2.62 -4.60 0.00", "N 0.45 -3.38 -0.46", "N -6.13 0.42 -0.46", "N -3.71 -2.00 -0.53", "Si -1.06 3.11 -0.61", "Si -1.06 -4.48 -0.61", "Si -3.79 -3.69 -0.66", "N 0.05 1.78 -0.78", "Si -5.05 -0.88 -0.90", "N -1.05 -1.08 -1.71", "Si -0.14 0.44 -1.86", "N 1.54 -0.16 -1.88", "N -5.04 -3.96 -1.88", "Si -2.77 -1.41 -1.93", "Si -0.09 -2.56 -1.94", "N -3.85 -0.08 -1.99", "N -1.28 -3.78 -2.19", "N -1.28 3.81 -2.19", "N -0.73 1.16 -3.36", "Si -4.02 0.89 -3.39", "N 0.87 -2.59 -3.40", "N -5.71 1.21 -3.40", "N -3.27 -2.32 -3.40", "N -3.23 2.42 -3.42", "Si -1.55 2.71 -3.44", "Si -4.23 -3.77 -3.44", "Si -1.54 -4.88 -3.44", "Si 2.35 0.03 -3.44", "Si -2.79 -1.50 -4.86", "N -1.08 -1.29 -4.86", "N -3.49 0.09 -4.86", "Si -0.40 0.30 -4.86", "Si -0.04 -2.67 -4.86", "N 1.32 0.12 -4.86", "N -1.06 -4.07 -4.86"]}, "run_times": ["r²SCAN relaxation in VASP (123 atoms): 603 s on 32 vCPUs (Intel Xeon).", "single points of a free atom or molecule in VASP, in several spin states (r²SCAN) (1 atoms): 32 s on 16 vCPUs (AMD EPYC).", "a leg of a r²SCAN trajectory in VASP, 2 runs (124 atoms): 6,243 to 6,675 s each on 32 vCPUs (AMD EPYC, Intel Xeon).", "r²SCAN relaxation in VASP, after an impact, 3 runs (123 atoms): 592 to 2,690 s each on 32 vCPUs (AMD EPYC).", "single points in VASP (r²SCAN, r²SCAN+rVV10, PBEsol, RPBE), 3 runs (123 to 124 atoms): 228 to 284 s each on 32 vCPUs (AMD EPYC, Intel Xeon).", "single points of a free atom or molecule in VASP, in several spin states (r²SCAN, r²SCAN+rVV10, PBEsol, RPBE) (1 atoms): 54 s on 16 vCPUs (AMD EPYC).", "r²SCAN single point in VASP, with Bader's charges by critic2 (123 atoms): 191 s on 32 vCPUs (Intel Xeon)."]}